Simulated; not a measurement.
{"formula": "Sr3Ni2Ge3", "space_group": "Cmcm", "property": "Bader charges", "method": {"name": "r²SCAN, with Bader's analysis of the density", "program": "our DFT code", "known_error": "In our tests on over 100 crystals, our DFT code's and VASP's mean charges of an element differed by 0.01 e in the median, and by about 0.3 e at most, in perchlorates, where our DFT code's match a calculation with all the electrons."}, "notes": ["Sites are numbered by element in the order of the structure's list, and are given only where an element's atoms differ by 0.05 e or more.", "A Bader charge is not an oxidation state: in a salt it's usually smaller, and in an alloy it also counts how the atoms share the space.", "Our own script averages the atoms' charges, and gives any maximum of the density on a bond between two like atoms of a non-metal or metalloid to those atoms.", "Electrons between the atoms, as in an electride, count as an atom's unless the density has a maximum there."], "structure": {"cell": {"a": 4.234, "b": 11.692, "c": 14.909}, "sites": [["Sr", "4c", 0, 0.1396, 0.25], ["Sr", "8f", 0, 0.4312, 0.1058], ["Ni", "8f", 0, 0.2724, 0.6017], ["Ge", "4c", 0, 0.8315, 0.25], ["Ge", "8f", 0, 0.1689, 0.0412]], "relaxed_in": "r²SCAN", "starting_structure": "a guess, made by putting other elements into a known structure and scaling its cell"}, "values": {"mean_charges_e": {"Sr": 1.31, "Ni": -0.59, "Ge": -0.91}, "charges_of_unlike_sites_e": {"Ge1": -1.36, "Ge2": -0.68}, "mean_basin_volumes_Å3": {"Sr": 20.3, "Ni": 19.0, "Ge": 28.5}}, "ground_state": {"method": "r²SCAN", "program": "our DFT code", "energy_above_hull_meV_per_atom": 113, "magnetic_order": "none"}, "run_times": {"this_property": ["Our DFT code, r²SCAN single point with Bader charges (16 atoms, 288 k-points): 13 s on 16 vCPUs (AMD EPYC)."]}}